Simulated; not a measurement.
{"series": "Ni clusters on Ru(0001)", "what_changes": "the number of atoms", "about": "These values are gathered from the members' own records, and the series may have further members that aren't given here. A pair of members is compared in the methods that have both. The methods disagree on it if two put it in opposite orders, each by more than any stated margin, and it's otherwise too close to tell if one is within that margin. Signs are counted likewise. A percentage is null where the mean size is within the margin. Agreement between methods doesn't show that they're right.", "quantities": [{"quantity": "binding of the last atom, against a lone adatom, in eV", "methods_and_checks": ["Slab DFT in our DFT code, on the lowest flat and heaped clusters that a search with learned potentials and DFT found. Each semilocal method relaxed those, and any hybrid's or VASP's values are single points. A positive binding is a gain. One that breaks or much stretches a bond of the slab counts as reacted, and is used only where no other was found, or where most clusters react. A cluster is heaped if an atom sits on top of others, or stands over 1.2 Å above one and clearly further from the slab, so an upright one counts. Any other is called flat, and can be tilted, puckered or even three-dimensional. Either may be a saddle. This method missed our own marks against measurements. In r²SCAN+rVV10, dimers' binding on metals had a median error of 47% (0.09 eV; always guessing the measured median gives 34%), too strong in 6 of 14, with the right sign in 10 of 11 changes over 0.1 eV. Lone atoms' binding, nearly all on metals, had a median error of 26% (0.53 eV; always guessing the measured median gives 15%), too strong in 21 of 26, with the right sign in 48 of 62 changes over 0.1 eV. Whether the flat cluster of six is the lower gave the observed wetting in 50 of 59 pairs, and wrongly said 'wets' in 9 and 'does not wet' in 0, while guessing that metals alone are wetted gets 50. No nitride, silica or passivated face was among these. The search can miss a form's lowest cluster, and the slab, its mesh or a sheet's cell can be too small. A search of twice the effort from another seed, on 25 random pairs whose surface mostly stays intact, ended over 0.1 eV lower for 8 of 129 structures and as much higher for 1 (by at most 1.2 eV, or 11% of that one's binding against free atoms). It found 6 forms that the first hadn't, and missed 3. With a denser mesh (and a metal one layer thicker) or a wider sheet, the binding per atom of 12 clusters of four against free atoms moved by at most 0.09 eV (2%). Heaped less flat moved by at most 0.11 eV (10% of its mean size), but for one case whose new search missed the lowest heap, by 2.0 eV."], "members": [{"member": "2 atoms", "r²SCAN+rVV10": 0.23, "RPBE": 0.16}, {"member": "3 atoms", "r²SCAN+rVV10": 0.54, "RPBE": 0.43}, {"member": "4 atoms", "note": "Its own record lists doubts.", "r²SCAN+rVV10": 0.39, "RPBE": 0.28}, {"member": "5 atoms", "note": "Its own record lists doubts.", "r²SCAN+rVV10": 0.71, "RPBE": 0.53}, {"member": "6 atoms", "note": "Its own record lists doubts.", "r²SCAN+rVV10": 0.74, "RPBE": 0.57}], "agreement": {"margin": 0.05, "RPBE against r²SCAN+rVV10": {"on_each_member's_sign": {"agree": 5, "disagree": 0}, "on_each_pair's_order": {"agree": 9, "disagree": 0, "too_close_to_tell": 1}, "mean_difference": -0.128, "mean_absolute_difference_as_percent_of_the_mean_size": 24.5, "mean_absolute_difference_in_changes_between_members_as_percent_of_their_mean_size": 20.9}}}, {"quantity": "energy per atom over the bulk metal, in eV", "methods_and_checks": ["Slab DFT in our DFT code, on the lowest flat and heaped clusters that a search with learned potentials and DFT found. Each semilocal method relaxed those, and any hybrid's or VASP's values are single points. A positive binding is a gain. One that breaks or much stretches a bond of the slab counts as reacted, and is used only where no other was found, or where most clusters react. A cluster is heaped if an atom sits on top of others, or stands over 1.2 Å above one and clearly further from the slab, so an upright one counts. Any other is called flat, and can be tilted, puckered or even three-dimensional. Either may be a saddle. This method missed our own marks against measurements. In r²SCAN+rVV10, dimers' binding on metals had a median error of 47% (0.09 eV; always guessing the measured median gives 34%), too strong in 6 of 14, with the right sign in 10 of 11 changes over 0.1 eV. Lone atoms' binding, nearly all on metals, had a median error of 26% (0.53 eV; always guessing the measured median gives 15%), too strong in 21 of 26, with the right sign in 48 of 62 changes over 0.1 eV. Whether the flat cluster of six is the lower gave the observed wetting in 50 of 59 pairs, and wrongly said 'wets' in 9 and 'does not wet' in 0, while guessing that metals alone are wetted gets 50. No nitride, silica or passivated face was among these. The search can miss a form's lowest cluster, and the slab, its mesh or a sheet's cell can be too small. A search of twice the effort from another seed, on 25 random pairs whose surface mostly stays intact, ended over 0.1 eV lower for 8 of 129 structures and as much higher for 1 (by at most 1.2 eV, or 11% of that one's binding against free atoms). It found 6 forms that the first hadn't, and missed 3. With a denser mesh (and a metal one layer thicker) or a wider sheet, the binding per atom of 12 clusters of four against free atoms moved by at most 0.09 eV (2%). Heaped less flat moved by at most 0.11 eV (10% of its mean size), but for one case whose new search missed the lowest heap, by 2.0 eV."], "members": [{"member": "2 atoms", "r²SCAN+rVV10": 0.69, "RPBE": 0.45}, {"member": "3 atoms", "r²SCAN+rVV10": 0.55, "RPBE": 0.33}, {"member": "4 atoms", "note": "Its own record lists doubts.", "r²SCAN+rVV10": 0.51, "RPBE": 0.31}, {"member": "5 atoms", "note": "Its own record lists doubts.", "r²SCAN+rVV10": 0.43, "RPBE": 0.25}, {"member": "6 atoms", "note": "Its own record lists doubts.", "r²SCAN+rVV10": 0.37, "RPBE": 0.2}], "agreement": {"margin": 0.04, "RPBE against r²SCAN+rVV10": {"on_each_member's_sign": {"agree": 5, "disagree": 0}, "on_each_pair's_order": {"agree": 9, "disagree": 0, "too_close_to_tell": 1}, "mean_difference": -0.202, "mean_absolute_difference_as_percent_of_the_mean_size": 39.6, "mean_absolute_difference_in_changes_between_members_as_percent_of_their_mean_size": 23.7}}}, {"quantity": "heaped less flat, for the whole cluster (positive if flat is lower), in eV", "methods_and_checks": ["Slab DFT in our DFT code, on the lowest flat and heaped clusters that a search with learned potentials and DFT found. Each semilocal method relaxed those, and any hybrid's or VASP's values are single points. A positive binding is a gain. One that breaks or much stretches a bond of the slab counts as reacted, and is used only where no other was found, or where most clusters react. A cluster is heaped if an atom sits on top of others, or stands over 1.2 Å above one and clearly further from the slab, so an upright one counts. Any other is called flat, and can be tilted, puckered or even three-dimensional. Either may be a saddle. This method missed our own marks against measurements. In r²SCAN+rVV10, dimers' binding on metals had a median error of 47% (0.09 eV; always guessing the measured median gives 34%), too strong in 6 of 14, with the right sign in 10 of 11 changes over 0.1 eV. Lone atoms' binding, nearly all on metals, had a median error of 26% (0.53 eV; always guessing the measured median gives 15%), too strong in 21 of 26, with the right sign in 48 of 62 changes over 0.1 eV. Whether the flat cluster of six is the lower gave the observed wetting in 50 of 59 pairs, and wrongly said 'wets' in 9 and 'does not wet' in 0, while guessing that metals alone are wetted gets 50. No nitride, silica or passivated face was among these. The search can miss a form's lowest cluster, and the slab, its mesh or a sheet's cell can be too small. A search of twice the effort from another seed, on 25 random pairs whose surface mostly stays intact, ended over 0.1 eV lower for 8 of 129 structures and as much higher for 1 (by at most 1.2 eV, or 11% of that one's binding against free atoms). It found 6 forms that the first hadn't, and missed 3. With a denser mesh (and a metal one layer thicker) or a wider sheet, the binding per atom of 12 clusters of four against free atoms moved by at most 0.09 eV (2%). Heaped less flat moved by at most 0.11 eV (10% of its mean size), but for one case whose new search missed the lowest heap, by 2.0 eV."], "members": [{"member": "4 atoms", "note": "Its own record lists doubts.", "r²SCAN+rVV10": 1.04, "RPBE": 1.05}, {"member": "5 atoms", "note": "Its own record lists doubts.", "r²SCAN+rVV10": 1.27, "RPBE": 1.28}, {"member": "6 atoms", "note": "Its own record lists doubts.", "r²SCAN+rVV10": 1.31, "RPBE": 1.2}], "agreement": {"margin": 0.05, "RPBE against r²SCAN+rVV10": {"on_each_member's_sign": {"agree": 3, "disagree": 0}, "on_each_pair's_order": {"agree": 2, "disagree": 0, "too_close_to_tell": 1}, "mean_difference": -0.03, "mean_absolute_difference_as_percent_of_the_mean_size": 3.6, "mean_absolute_difference_in_changes_between_members_as_percent_of_their_mean_size": 44.4}}}]}